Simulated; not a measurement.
{"material": "Pmmn TaNi₃(010) on P4/nmm NaMgAs(001)", "family": "metals on semiconductors and insulators", "design": {"substrate": "NaMgAs", "film": "TaNi3", "fit": 1}, "method": "One abrupt interface between two stoichiometric slabs in vacuum, at 0 K, with the film strained to the substrate. Indices are on the axes of each space group's standard setting. Each crystal was relaxed beforehand in r²SCAN+rVV10 in VASP. The learned potential PET-MAD ranked its faces and endings, and with D3 chose the arrangement, and but for magnetic metals and some other magnets set the film's thinning and inner displacements and each slab's far face, which DFT holds as they are. r²SCAN+rVV10 in our DFT code (PAW, 480 eV, dipole correction) relaxed up to 6 Å on each side of the interface, and the same atoms of each slab alone, for up to three pairs of endings. The values are those of the pair with the highest work of separation less the cost of its two cuts, which is the potential's less what the bare slabs gain in DFT. Band edges are those of the unstrained bulk crystals in HSE06, plus any spin–orbit shift from r²SCAN in VASP, lined up by the atoms' potentials in each slab's middle, and followed to the interface along any field there.", "check_against_measurements": {"summary": "The barriers were compared with published measurements on 249 pairs, whatever face was measured and with a pair's two barriers related by its measured gap, and were 0.45 eV off for electrons and 0.53 for holes (root mean square), with the largest misses on wide gaps. Their differences between two substrates under one metal beat predicting none, though for electrons only narrowly without the gaps of over 5 eV, but those between two metals on one substrate didn't: they were 0.44 eV off against 0.38, though 70% of those measured at 0.2 eV or more had the right sign. The works were compared with those of 62 pairs, mostly from liquid drops on ceramics or glass and then raised by 28% (the median by which the solid metals' calculated surface energies exceed their liquids' measured surface tensions), and were 0.76 J/m² too high on average, most of all on nitrides, SiC and diamond, and their differences were worse than predicting none (1.04 against 0.54 J/m²). The dipole is unchecked. Where two metals' barriers were calculated to differ by 0.65 eV or more, the measured difference was typically a third of that, so a ranking of metals is the calculation's, and may not hold in real contacts. The 25 electron barriers that were calculated at 0.6 eV or less, with 1.5 eV or more for holes, were 0.5 eV too low on average. About a fifth of the library was added after this comparison: most of its magnets, ordered alloys and semimetals, every crystal of over 24 atoms, and those with Pr, Nd or a noble gas. Eleven electron barriers with those metals, seven of them Cr's, were then 0.77 eV off, or 0.43 without Cr on BN, which was 2.2 eV too low. Three more were stopped unfinished.", "properties": {"electron barrier": {"bar": "missed, with an error in a change of substrate of 0.63 eV, against a bar of 0.40 and 1.31 for predicting no change", "least_change_taken_as_resolved": "0.65 eV"}, "hole barrier": {"bar": "missed, with an error in a change of substrate of 0.80 eV, against a bar of 0.40 and 1.71 for predicting no change", "least_change_taken_as_resolved": "0.8 eV"}}, "failed": {"a barrier's change between two metals on one substrate": "an error of 0.44 eV, against a bar of 0.40 and 0.38 for predicting no change", "work of separation": "an error in a change of 1.04 J/m², against a bar of 0.45 and 0.54 for predicting no change"}}, "known_limit": "Against measurements of liquid metals on crystals with a gap, this method's works of separation did worse than predicting no change. They are those of ideal, clean faces, and can be many times the measured ones, above all on diamond, SiC and nitrides.", "warnings": ["Nothing tests how far the two crystals would react in time, or whether this interface could be grown. Other faces, endings or oxygen contents can give very different values."], "substrate": {"formula": "NaMgAs", "space_group": "P4/nmm", "lattice_lengths_A": [4.365, 4.365, 7.084], "face": "(001)", "cells_in_the_ending": 1, "outer_planes_before_relaxing": "Na, As at 1.0 Å, Mg₂ at 2.6 Å", "on_the_relaxed_bare_face": "each element's outermost atom lies at a depth of 0.0 Å for Na, 0.9 Å for As and 2.5 Å for Mg", "hse06_gap_eV": 1.76, "r2scan_rvv10_gap_without_spin_orbit_coupling_eV": 1.73, "spin_orbit_coupling_included": true, "bare_ionisation_energy_eV": 3.2, "bare_electron_affinity_eV": 1.44}, "film": {"formula": "TaNi3", "space_group": "Pmmn", "lattice_lengths_A": [4.198, 5.043, 4.493], "face": "(010)", "cells_in_the_ending": 1, "outer_planes_before_relaxing": "Ni, TaNi at 1.3 Å, Ni₂ at 2.5 Å (the cut goes through a plane of Ni₂, and leaves it partly filled, with Ni)", "on_the_relaxed_bare_face": "each element's outermost atom lies at a depth of 0.0 Å for Ni and 1.1 Å for Ta", "note": "The lattice lengths are the unstrained crystal's, and the bare levels the strained film's.", "bare_work_function_eV": 4.33}, "fit": "1 cell of TaNi₃(010) on 1 of NaMgAs(001), with [001] along [100], in 19.1 Å² and 38 atoms; the film is strained by +4.0% and −2.8% in the plane and +0.1% along its normal", "values": {"electron_barrier_eV": 0.46, "hole_barrier_eV": 1.29, "work_of_separation_J_per_m2": 1.81, "shortest_distance_across_A": 2.32, "interface_dipole_eV": 2.42}, "standard_errors": {"work_of_separation_J_per_m2": 0.13, "electron_barrier_eV": 0.2, "hole_barrier_eV": 0.2, "interface_dipole_eV": 0.41, "shortest_distance_across_A": 0.06}, "definitions": {"electron_barrier_eV": "The substrate's conduction edge less the Fermi level.", "hole_barrier_eV": "The Fermi level less the substrate's valence edge.", "work_of_separation_J_per_m2": "The energy to part the interface into two relaxed slabs, with the film still strained.", "shortest_distance_across_A": "The shortest distance between an atom of the substrate and one of the film.", "interface_dipole_eV": "How far joining raises the film's levels against the substrate's, from where a common vacuum level puts them.", "standard_errors": "Rough allowances for tied endings, a field in a slab, charge in r²SCAN's bands or a semimetal's gap on the k-mesh. They aren't statistical, and leave out the method's own error."}, "search": ["the learned potential PET-MAD, with D3's dispersion, relaxed 30 placings of 3 pairs of endings, and has a work of separation of 2.07 J/m² for this one", "NaMgAs ends, before relaxing and in one cell of its face, in Na, As at 1.0 Å, Mg₂ at 2.6 Å", "TaNi₃ ends, before relaxing and in one cell of its face, in Ni, TaNi at 1.3 Å, Ni₂ at 2.5 Å (the cut goes through a plane of Ni₂, and leaves it partly filled, with Ni)"], "other_endings": ["in the same DFT with TaNi₃ ending in Ni₂, TaNi at 1.3 Å, Ni₂ at 2.5 Å, which ranks 0.03 J/m² behind: electron barrier 0.05 eV, hole barrier 1.70 eV, dipole +3.23 eV and work of separation 1.55 J/m², with a bare work function of 4.73 eV for TaNi₃ and Ni–As nearest across (its joined cell's furthest atom, of Na, moved 0.40 Å)", "in the same DFT with TaNi₃ ending in TaNi, Ni₂ at 1.3 Å, TaNi at 2.5 Å, which ranks 0.21 J/m² behind: electron barrier −0.07 eV, hole barrier 1.83 eV, dipole +2.49 eV and work of separation 1.37 J/m², with a bare work function of 3.87 eV for TaNi₃ and Ni–Na nearest across (its joined cell's furthest atom, of Na, moved 0.28 Å; less sure, for charge in r²SCAN's own bands and a negative barrier)", "another pair of endings ties with the first, in this ranking or in the potential's alone, so its values could have come first"], "bonding": "shortest distance across 2.32 Å (Ni–As, the film's atom first); contacts within 1.17 times their covalent radii and 0.7 Å of both atoms' shortest: Ni–As 5.2 per nm² at 2.32 Å, Ta–Na 10.5 per nm² at 3.09–3.54 Å, Ni–Na 10.5 per nm² at 3.18–3.21 Å", "structure": {"cell_A": [[4.365, 0.0, 0.0], [0.0, 4.365, 0.0], [0.0, 0.0, 46.08]], "symbols": "Na As Mg Mg As Na Na As Mg Mg As Na Na As Mg Mg As Na Ni Ta Ni Ni Ni Ta Ni Ni Ni Ta Ni Ni Ni Ta Ni Ni Ni Ta Ni Ni", "substrate_atoms": 18, "positions_from_the_learned_potential_A": [[4.36, 2.19, 6.71], [2.17, 0.0, 7.63], [4.35, 4.36, 9.19], [2.17, 2.18, 9.19], [4.36, 2.18, 10.72], [2.18, 0.0, 11.74], [0.0, 2.18, 13.64], [2.18, 0.0, 14.69], [0.0, 0.0, 16.23], [2.18, 2.18, 16.23], [0.0, 2.18, 17.78], [2.18, 0.0, 18.82], [0.0, 2.18, 20.73], [2.19, 0.01, 21.79], [0.02, 0.01, 23.32], [2.2, 2.19, 23.32], [0.02, 2.19, 24.85], [2.39, 4.35, 25.98], [4.05, 2.13, 39.37], [0.56, 4.31, 38.3], [1.93, 2.13, 38.39], [2.7, 4.31, 37.12], [4.06, 2.13, 37.05], [1.88, 2.13, 35.86], [0.45, 4.31, 35.86], [4.1, 2.13, 34.56], [2.69, 4.31, 34.59], [0.54, 4.31, 33.32], [1.98, 2.13, 33.32], [2.69, 4.31, 32.06], [4.1, 2.13, 32.06], [1.9, 2.13, 30.76], [0.44, 4.32, 30.8], [4.09, 2.13, 29.53], [2.69, 4.31, 29.53], [0.53, 4.31, 28.39], [1.99, 2.13, 28.24], [4.2, 2.15, 27.13]], "relaxed_positions_A": [[4.36, 2.19, 6.71], [2.17, 0.0, 7.63], [4.35, 4.36, 9.19], [2.17, 2.18, 9.19], [4.36, 2.18, 10.72], [2.18, 0.0, 11.74], [0.0, 2.18, 13.64], [2.18, 0.0, 14.69], [0.0, 0.0, 16.23], [2.18, 2.18, 16.23], [0.0, 2.18, 17.78], [2.18, 0.0, 18.82], [0.0, 2.18, 20.73], [2.18, -0.0, 21.77], [0.0, -0.0, 23.32], [2.18, 2.18, 23.33], [0.0, 2.18, 24.86], [2.4, 4.35, 25.99], [4.06, 2.13, 39.43], [0.57, 4.31, 38.36], [1.93, 2.13, 38.45], [2.71, 4.32, 37.17], [4.06, 2.13, 37.11], [1.88, 2.13, 35.92], [0.45, 4.32, 35.92], [4.1, 2.13, 34.62], [2.7, 4.32, 34.65], [0.54, 4.32, 33.38], [1.99, 2.14, 33.38], [2.7, 4.32, 32.11], [4.1, 2.14, 32.12], [1.89, 2.14, 30.82], [0.45, 4.32, 30.86], [4.09, 2.14, 29.58], [2.71, 4.32, 29.6], [0.56, 4.32, 28.46], [2.0, 2.14, 28.28], [4.21, 2.15, 27.17]], "largest_force_eV_per_A": 0.016}, "run_times": ["structure search with the learned potential PET-MAD and D3 (38 atoms): 106 s on 16 vCPUs (AMD EPYC).", "r²SCAN+rVV10 potentials and edges of a bulk crystal in our DFT code (6 atoms): 4 s on 16 vCPUs (AMD EPYC).", "HSE06 band edges of a bulk crystal in our DFT code (6 atoms): 12 s on 16 vCPUs (AMD EPYC).", "r²SCAN+rVV10 relaxation of a slab in our DFT code, 7 runs (18 to 38 atoms): 18 to 160 s each on 16 vCPUs (AMD EPYC, Intel Xeon).", "r²SCAN+rVV10 single point of a slab in our DFT code, 7 runs (18 to 38 atoms): 20 to 107 s each on 16 vCPUs (AMD EPYC)."]}